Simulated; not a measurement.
{"subject": "A substitution in water: the Si–O bond of Si(OH)₂F–OH, attacked in water by OH⁻, with 3 further water molecules", "context": "The molecule can be a dissolved product of etching. The etchant is met in TMAH, KOH and ammonia baths. Clusters and etchants are crossed systematically, so this needn't be a workable etch, and one step's rate isn't a film's etch rate.", "cluster_smiles": "O[Si:1](O)(F)[OH:2]", "etchant_smiles": "[OH-:3]", "numbered_atoms": "1 is the centre, 2 leaves it, and 3 or an atom like it attacks. Protons on N, O, S and halogens are free to move, so the names are of the starting forms.", "total_charge": -1, "method": {"search": "A learned potential (OrbMol-v2), with a correction for the solvent that we fitted to DFT, searched at random for the complexes, intermediates and saddles, with protons passing directly or by way of the other molecules. It kept only paths on which the named etchant breaks the named bond, though a water may bind the centre too, and which leave the cluster's other bonds whole. So an attack by another of the molecules, on another bond or on a capping group may be faster. Most of that search ran on a quicker network that we taught to copy the potential, which then refined the lowest. All structures are closed shells, so no path by way of radicals, or of the solid's own electrons and holes, was searched.", "structures_and_vibrations": "B3LYP-D4 in PySCF, in a C-PCM continuum of water with SMD's radii (but at least 2 Å for metals), then converged the lowest candidates, followed each saddle downhill to both its ends by relaxations in short steps, and gave the vibrations, by differences of its forces. Its basis is def2-SVP on H to F, and def2-TZVP on heavier atoms without the main groups' f functions, with diffuse functions on N, chalcogens and halogens. Every structure, vibration and energy here is from DFT or beyond. ", "energies": "Final energies are single points by PySCF, in the def2-TZVPD basis with density fitting, in SMD's continuum of water at 25 °C, with SMD18's radii for Br and I and at least 2 Å for each metal. Elements past Kr have def2's scalar-relativistic core potentials, and there is no other relativity, no spin–orbit coupling and no counterpoise correction. The second continuum is C-PCM, with 1.2 times the van der Waals radii (1.32 Å for H, and at least 2.4 Å for metals) and no surface tensions. The values in a vacuum are on the same structures. There most ions with two or more negative charges don't bind their last electrons, which only the basis holds in. CCSD(T) is a composite estimate of its basis limit in a vacuum, with ωB97M-V's solvation energy added: Hartree–Fock in quadruple zeta, MP2's correlation extrapolated from triple and quadruple zeta (both by PySCF), and Psi4's DLPNO-CCSD(T) less its local MP2 in triple zeta, with its normal cut-offs, but for a tight one on pairs and looser ones on triples. The bases are jun-cc-pV(n+d)Z for H, B to F and Al to Cl, cc-pwCVnZ for the d block, and aug-cc-pwCVnZ less its highest diffuse shell for the heavier p block, with core potentials from Cu on. The d block's outer cores and the heavier p block's d shells are correlated, and other cores are frozen. On 14 small reactions of ours, the local approximation was 0.014 eV (0.6% of their mean size) from canonical CCSD(T) on average, and at most 0.04 eV (3%), and bound every complex a little too weakly.", "charges_and_bond_orders": "Charges, Wiberg's bond orders (both in intrinsic atomic orbitals) and frontier levels are ωB97M-V's in SMD. Atoms are numbered by their lines in that point's own structure, and angles are in degrees.", "free_energies": "A free energy adds to each method's energy the zero-point and thermal terms of a rigid rotor and harmonic oscillator, with Grimme's free-rotor entropy for soft modes, at 1 mol/L. Each state is the lowest arrangement that was found for it, with no symmetry number or entropy of conformers, so values are for one bond. Changes of conformer and of hydrogen bonds, the moves of protons away from an intermediate's centre or within the reactants' and products' complexes, and a metal's uptake of water are all taken to be fast.", "barriers_and_rates": "The barrier is the largest rise in free energy along the path, from the separate reactants, their complex, or any intermediate that is reached before that rise's top. B3LYP-D4, with estimated thermal terms, judges which minima off the path are so reached. But where such a minimum seemed deep enough to raise the barrier, and its way in lay within about 30 kJ/mol of that top, ωB97M-V at 25 °C settles it for all methods. Every method's barrier is along the path that is lowest by ωB97M-V, which needn't be its own lowest. Rates are Eyring's, with no tunnelling or recrossing. The continuum is that of pure water at 25 °C at every temperature, which is a rough stand-in for a hot or concentrated bath, and its own entropy is counted in the energy. Bringing molecules together costs a gas's entropy here, so a barrier from the separate reactants probably grows too fast with temperature, by roughly 15 kJ/mol in 100 K, and these rates give no reliable activation energy."}, "known_errors": "These calculations missed their check against measurements, in every method. On 31 measured rates of molecules in water, ωB97M-V's barriers are 13 kJ/mol (17%) off on average, which is over a hundredfold in rate. It orders 49 of 53 clearly different pairs of molecules' rates rightly, but its differences are about as far off as the measured ones are large. Against 19 etch rates of Si, Ge and their compounds, each taken as one site's barrier, it's 27 kJ/mol (30%) off, and orders only 16 of 21 clear pairs rightly, so it doesn't predict selectivities. Its 22 activation energies are 30 kJ/mol (51%) too low on average. No molecule tested an oxidation, fluoride's attack on Si, or any bond of Si or Ge but Si–O, and nothing tested HfO₂, ZrO₂, a low-k film or any III–V compound but AlN. For Si–O bonds, ωB97M-V's barriers are 13 kJ/mol (19%) too high on average for four methylsiloxanes with H₃O⁺ and OH⁻, but 30 (30%) too low against six etch rates of silica. Water's own path also runs in such a bath, so a barrier above water's doesn't mean that this etchant slows the step. In our own tests, three new searches in place of the one, with an earlier and less thorough way of following them up, moved 102 barriers by 4 kJ/mol (6%) on average, 13 of them by over 10, and by at most 26. Converging and vibrating the structures again in a triple-zeta basis on every atom moved 21 smaller cases' barriers by 1.2 kJ/mol (1.4%) on average, and by at most 4. The forces leave out the grid's response. Adding it, on a finer grid, moved 34 structures' free energies by 0.3 kJ/mol on average (0.4% of a typical barrier), and by at most 3.", "separate_reactants": {"about": "The zero of every level is the cluster alone at 1 mol/L, and the etchant together with its waters at 1 mol/L, each in the continuum.", "cluster": {"centre": "Si2", "centre's_charge": 2.03, "centre's_neighbours": [{"atoms": "Si2–O4", "group": "OH, which leaves", "length_ang": 1.617, "bond_order": 0.77, "charge": -0.91, "hydrogen_bonds_accepted": 0}, {"atoms": "Si2–O1", "group": "OH", "length_ang": 1.621, "bond_order": 0.77, "charge": -0.91, "hydrogen_bonds_accepted": 0, "angle_from_the_leaving_atom": 104}, {"atoms": "Si2–O3", "group": "OH", "length_ang": 1.624, "bond_order": 0.77, "charge": -0.92, "hydrogen_bonds_accepted": 0, "angle_from_the_leaving_atom": 110}, {"atoms": "Si2–F5", "group": "F", "length_ang": 1.612, "bond_order": 0.62, "charge": -0.59, "hydrogen_bonds_accepted": 0, "angle_from_the_leaving_atom": 111}], "highest_filled_eV": -11.903, "lowest_empty_eV": 0.567}, "etchant_with_its_waters": {"molecules": "OH⁻ + 3 H₂O", "highest_filled_eV": -9.85}}, "mechanism": "associative: the centre takes a new group, and the bond breaks afterwards", "lowest_path_found": [{"point": "the reactants' complex", "molecules": "SiH₂O₃F⁻ + 4 H₂O", "free_energy_at_25_C_kJ_per_mol": {"ωB97M-V": -24.8, "PBE0-D3(BJ)": -27.9, "r²SCAN-D4": -29.6, "LC-ωPBE-D3(BJ)": -20.1, "CCSD(T)": -25.2, "ωB97M-V in C-PCM": -31.1}, "energy_without_thermal_terms_by_ωB97M-V_kJ_per_mol": -98.7, "centre": "Si2", "centre's_charge": 1.92, "centre's_neighbours": [{"atoms": "Si2–O5", "group": "O, which leaves", "length_ang": 1.581, "bond_order": 0.97, "charge": -1.09, "hydrogen_bonds_accepted": 2}, {"atoms": "Si2–O1", "group": "OH", "length_ang": 1.641, "bond_order": 0.74, "charge": -0.95, "hydrogen_bonds_accepted": 0, "angle_from_the_leaving_atom": 116}, {"atoms": "Si2–O3", "group": "OH", "length_ang": 1.641, "bond_order": 0.74, "charge": -0.95, "hydrogen_bonds_accepted": 0, "angle_from_the_leaving_atom": 116}, {"atoms": "Si2–F4", "group": "F", "length_ang": 1.645, "bond_order": 0.56, "charge": -0.62, "hydrogen_bonds_accepted": 0, "angle_from_the_leaving_atom": 109}]}, {"point": "saddle 1", "what": "Between the two ends of its descents, Si2–O6 forms.", "unstable_mode_per_cm": "148i", "that_mode_mostly_changes": ["Si2–O6"], "free_energy_at_25_C_kJ_per_mol": {"ωB97M-V": 23.2, "PBE0-D3(BJ)": 24.5, "r²SCAN-D4": 15.8, "LC-ωPBE-D3(BJ)": 31.0, "CCSD(T)": 26.9, "ωB97M-V in C-PCM": 15.3}, "energy_without_thermal_terms_by_ωB97M-V_kJ_per_mol": -53.3, "centre": "Si2", "centre's_charge": 1.97, "centre's_neighbours": [{"atoms": "Si2–O5", "group": "OH, which leaves", "length_ang": 1.62, "bond_order": 0.79, "charge": -0.94, "hydrogen_bonds_accepted": 0}, {"atoms": "Si2–O1", "group": "OH", "length_ang": 1.643, "bond_order": 0.74, "charge": -0.93, "hydrogen_bonds_accepted": 0, "angle_from_the_leaving_atom": 117}, {"atoms": "Si2–O3", "group": "OH", "length_ang": 1.642, "bond_order": 0.74, "charge": -0.93, "hydrogen_bonds_accepted": 0, "angle_from_the_leaving_atom": 117}, {"atoms": "Si2–F4", "group": "F", "length_ang": 1.627, "bond_order": 0.58, "charge": -0.61, "hydrogen_bonds_accepted": 0, "angle_from_the_leaving_atom": 101}, {"atoms": "Si2–O6", "group": "OH", "length_ang": 2.596, "bond_order": 0.13, "charge": -0.93, "hydrogen_bonds_accepted": 2, "angle_from_the_leaving_atom": 87}]}, {"point": "intermediate 1", "what": "an adduct", "molecules": "SiH₄O₄F⁻ + 3 H₂O", "free_energy_at_25_C_kJ_per_mol": {"ωB97M-V": -21.2, "PBE0-D3(BJ)": -14.3, "r²SCAN-D4": -18.2, "LC-ωPBE-D3(BJ)": -15.2, "CCSD(T)": -19.8, "ωB97M-V in C-PCM": -25.7}, "energy_without_thermal_terms_by_ωB97M-V_kJ_per_mol": -107.1, "centre": "Si2", "centre's_charge": 1.91, "centre's_neighbours": [{"atoms": "Si2–O5", "group": "OH, which leaves", "length_ang": 1.737, "bond_order": 0.57, "charge": -0.91, "hydrogen_bonds_accepted": 1}, {"atoms": "Si2–O1", "group": "OH", "length_ang": 1.684, "bond_order": 0.69, "charge": -0.93, "hydrogen_bonds_accepted": 0, "angle_from_the_leaving_atom": 92}, {"atoms": "Si2–O3", "group": "OH", "length_ang": 1.691, "bond_order": 0.66, "charge": -0.89, "hydrogen_bonds_accepted": 1, "angle_from_the_leaving_atom": 89}, {"atoms": "Si2–F4", "group": "F", "length_ang": 1.771, "bond_order": 0.46, "charge": -0.67, "hydrogen_bonds_accepted": 0, "angle_from_the_leaving_atom": 177}, {"atoms": "Si2–O9", "group": "OH", "length_ang": 1.693, "bond_order": 0.66, "charge": -0.9, "hydrogen_bonds_accepted": 1, "angle_from_the_leaving_atom": 92}]}, {"point": "saddle 2", "what": "Between the two ends of its descents, Si2–O5 breaks, H10 moves from O1 to O9 and H18 moves from O9 to O5.", "unstable_mode_per_cm": "208i", "that_mode_mostly_changes": ["O9–H18", "Si2–O5", "O5–H18"], "free_energy_at_25_C_kJ_per_mol": {"ωB97M-V": 24.7, "PBE0-D3(BJ)": 24.6, "r²SCAN-D4": 16.9, "LC-ωPBE-D3(BJ)": 29.3, "CCSD(T)": 29.3, "ωB97M-V in C-PCM": 17.5}, "energy_without_thermal_terms_by_ωB97M-V_kJ_per_mol": -52.5, "centre": "Si2", "centre's_charge": 1.93, "centre's_neighbours": [{"atoms": "Si2–O5", "group": "OH₂, which leaves", "length_ang": 2.148, "bond_order": 0.28, "charge": -0.79, "hydrogen_bonds_accepted": 0}, {"atoms": "Si2–O1", "group": "OH", "length_ang": 1.645, "bond_order": 0.75, "charge": -0.96, "hydrogen_bonds_accepted": 0, "angle_from_the_leaving_atom": 86}, {"atoms": "Si2–O3", "group": "OH", "length_ang": 1.663, "bond_order": 0.71, "charge": -0.93, "hydrogen_bonds_accepted": 0, "angle_from_the_leaving_atom": 83}, {"atoms": "Si2–F4", "group": "F", "length_ang": 1.667, "bond_order": 0.53, "charge": -0.64, "hydrogen_bonds_accepted": 0, "angle_from_the_leaving_atom": 176}, {"atoms": "Si2–O6", "group": "OH", "length_ang": 1.646, "bond_order": 0.75, "charge": -0.94, "hydrogen_bonds_accepted": 0, "angle_from_the_leaving_atom": 88}], "other_changing_bonds": [{"atoms": "O5–H18", "length_ang": 1.085, "bond_order": 0.56}, {"atoms": "O9–H18", "length_ang": 1.382, "bond_order": 0.29}]}, {"point": "the products' complex", "molecules": "SiH₂O₃F⁻ + 4 H₂O", "free_energy_at_25_C_kJ_per_mol": {"ωB97M-V": -25.0, "PBE0-D3(BJ)": -28.1, "r²SCAN-D4": -30.0, "LC-ωPBE-D3(BJ)": -20.2, "CCSD(T)": -25.5, "ωB97M-V in C-PCM": -30.8}, "energy_without_thermal_terms_by_ωB97M-V_kJ_per_mol": -98.3, "centre": "Si2", "centre's_charge": 1.92, "centre's_neighbours": [{"atoms": "Si2–O5", "group": "OH₂, which leaves", "length_ang": 3.742, "bond_order": 0, "charge": -0.8, "hydrogen_bonds_accepted": 1}, {"atoms": "Si2–O1", "group": "OH", "length_ang": 1.646, "bond_order": 0.73, "charge": -0.96, "hydrogen_bonds_accepted": 0}, {"atoms": "Si2–O3", "group": "OH", "length_ang": 1.641, "bond_order": 0.74, "charge": -0.96, "hydrogen_bonds_accepted": 0}, {"atoms": "Si2–F4", "group": "F", "length_ang": 1.639, "bond_order": 0.57, "charge": -0.62, "hydrogen_bonds_accepted": 0}, {"atoms": "Si2–O6", "group": "O", "length_ang": 1.581, "bond_order": 0.97, "charge": -1.09, "hydrogen_bonds_accepted": 2}], "imaginary_modes_counted_as_real_per_cm": ["14i"]}], "barrier": {"at_25_C_kJ_per_mol": {"ωB97M-V": 49.6, "PBE0-D3(BJ)": 52.4, "r²SCAN-D4": 46.5, "LC-ωPBE-D3(BJ)": 51.1, "CCSD(T)": 54.5, "ωB97M-V in C-PCM": 48.5}, "range_over_the_methods_kJ_per_mol": 8.0, "that_range_as_percent_of_ωB97M-V's_barrier": 16, "by_ωB97M-V_it_runs": "from the reactants' complex to saddle 2", "its_parts_by_ωB97M-V_kJ_per_mol": {"energy_in_a_vacuum": 65.9, "the_continuum": -19.7, "zero_point_energy": -3.5, "thermal_enthalpy": -4.8, "minus_T_times_entropy": 11.6}, "the_same_rise_by_the_structures'_B3LYP-D4_kJ_per_mol": 64.8}, "rates": [{"celsius": 25, "barrier_by_ωB97M-V_kJ_per_mol": 49.6, "log10_of_the_rate_per_second_with_1_mol_per_L_of_etchant": {"ωB97M-V": 4.1, "PBE0-D3(BJ)": 3.6, "r²SCAN-D4": 4.7, "LC-ωPBE-D3(BJ)": 3.8, "CCSD(T)": 3.3, "ωB97M-V in C-PCM": 4.3}, "log10_of_the_dilute_rate_constant_from_the_separate_reactants_by_ωB97M-V_L_per_mol_s": 8.5}, {"celsius": 80, "barrier_by_ωB97M-V_kJ_per_mol": 51.3, "log10_of_the_rate_per_second_with_1_mol_per_L_of_etchant": {"ωB97M-V": 5.3, "PBE0-D3(BJ)": 4.9, "r²SCAN-D4": 5.7, "LC-ωPBE-D3(BJ)": 5.1, "CCSD(T)": 4.6, "ωB97M-V in C-PCM": 5.4}}], "other_saddles_or_held_points": {"about": "These are the structures' own B3LYP-D4 energies, with no thermal terms, above the reactants' complex. None is on the paths above.", "list": [{"between": ["the reactants' complex", "an adduct"], "is_a_saddle": true, "energy_kJ_per_mol": 68.8, "changing_bonds_ang": ["Si–O 2.25", "O–H 1.04", "O–H 1.51"]}, {"between": ["the products' complex", "an adduct"], "is_a_saddle": true, "energy_kJ_per_mol": 68.9, "changing_bonds_ang": ["Si–O 2.25", "O–H 1.04", "O–H 1.51"]}, {"between": ["intermediate 1", "an adduct"], "is_a_saddle": true, "energy_kJ_per_mol": 70.7, "changing_bonds_ang": ["O–H 1.05", "O–H 1.47", "O–H 1.20", "O–H 1.23"]}, {"between": ["intermediate 1", "an adduct"], "is_a_saddle": true, "energy_kJ_per_mol": 79.0, "changing_bonds_ang": ["O–H 1.05", "O–H 1.47", "O–H 1.14", "O–H 1.31"]}]}, "starts_in_the_search": 10174, "series": ["Si–OH, with OH or F on the centre, in which what changes is the number of F groups on the centre", "Si(OH)₂F–OH with each etchant"], "structures_ang": {"the separate cluster": ["O -1.087 -1.129 0.441", "Si -0.142 0.113 -0.001", "O 1.451 -0.195 -0.054", "O -0.678 0.520 -1.471", "F -0.366 1.325 1.038", "H -0.945 -1.585 1.284", "H 1.980 -0.239 0.757", "H -0.212 1.190 -1.994"], "the reactants' complex": ["O 0.713 -2.150 0.580", "Si 0.897 -0.520 0.541", "O 1.001 -0.090 2.121", "F 2.409 -0.282 -0.062", "O -0.140 0.285 -0.339", "O -1.212 -0.801 -2.456", "O -0.880 2.698 0.319", "O -0.298 -3.244 -1.707", "O 0.590 2.562 2.599", "H 0.355 -2.587 -0.234", "H 0.902 0.873 2.331", "H -0.761 -0.438 -3.233", "H -0.789 -0.341 -1.660", "H -0.631 1.756 0.044", "H -1.833 2.672 0.494", "H -1.056 -3.823 -1.535", "H -0.688 -2.409 -2.078", "H 1.384 3.106 2.484", "H 0.037 2.733 1.791"], "saddle 1": ["O -0.750 -2.349 -0.724", "Si -0.710 -0.969 -1.614", "O 0.688 -0.613 -2.398", "F -1.630 -1.426 -2.876", "O -1.564 0.285 -1.047", "O 0.982 -0.519 0.303", "O 1.593 1.990 0.227", "O -1.052 1.883 1.057", "O -0.352 -0.373 2.509", "H -0.184 -2.231 0.060", "H 1.360 -0.364 -1.737", "H -1.316 0.838 -0.257", "H 1.746 -1.114 0.337", "H 1.426 0.980 0.220", "H 1.660 2.245 -0.705", "H -0.917 1.166 1.721", "H -0.132 2.124 0.797", "H 0.203 -0.510 1.659", "H -1.051 -1.043 2.468"], "intermediate 1": ["O 2.473 -1.655 0.631", "Si 1.150 -0.934 -0.120", "O -0.418 -1.538 0.080", "F 1.348 -2.044 -1.485", "O 0.882 0.128 1.228", "O -0.293 2.549 -1.194", "O -2.844 -0.381 0.626", "O -1.249 1.817 1.360", "O 1.434 0.359 -1.175", "H 2.898 -2.329 0.082", "H -0.624 -2.231 -0.563", "H -0.451 1.226 1.362", "H -3.282 -0.272 -0.231", "H -1.974 -0.803 0.415", "H 1.634 0.071 -2.078", "H -1.970 1.188 1.143", "H 1.670 0.630 1.476", "H 0.340 1.796 -1.233", "H -0.725 2.421 -0.321"], "saddle 2": ["O 1.541 -1.626 -0.277", "Si -0.042 -2.001 -0.525", "O -0.822 -3.035 0.517", "F 0.261 -3.216 -1.627", "O -0.457 -0.549 1.003", "O -0.931 -1.090 -1.568", "O -1.551 1.540 -1.187", "O 0.770 2.699 -0.381", "O 1.658 0.690 1.013", "H 1.743 -0.788 0.229", "H -1.113 -2.598 1.331", "H -1.206 0.039 0.824", "H -1.165 -0.156 -1.348", "H -0.737 2.011 -0.864", "H -2.241 1.751 -0.540", "H 1.165 1.980 0.217", "H 0.645 3.471 0.190", "H 0.422 0.079 1.108", "H 2.061 0.801 1.885"], "the products' complex": ["O 1.940 -0.644 -0.735", "Si 1.068 -0.646 0.661", "O 0.604 -2.196 0.932", "F 2.179 -0.412 1.844", "O 2.299 1.812 -1.879", "O -0.067 0.450 0.750", "O 0.120 2.714 -0.535", "O -1.944 -2.786 0.165", "O -2.589 -0.163 0.444", "H 2.118 0.235 -1.154", "H 3.080 2.276 -1.540", "H 1.524 2.251 -1.438", "H -0.310 -2.457 0.652", "H -0.659 2.775 -1.107", "H 0.015 1.841 -0.032", "H -2.307 -1.869 0.285", "H -2.404 -3.331 0.821", "H -1.624 0.101 0.591", "H -3.042 0.047 1.275"]}, "run_times": ["search by a learned potential (OrbMol-v2) plus a model of solvation, 2 runs (11 to 19 atoms): 298 to 810 s each on 16 vCPUs (AMD EPYC).", "convergence of saddles, with the descents to their ends, by B3LYP-D4 in C-PCM water, in PySCF, 6 runs (19 atoms): 252 to 619 s each on 8 vCPUs (AMD EPYC).", "relaxation of the lowest candidates by B3LYP-D4 in C-PCM water, in PySCF, 3 runs (19 atoms): 190 to 328 s each on 8 vCPUs (AMD EPYC).", "vibrations by B3LYP-D4 in C-PCM water, in PySCF, 5 runs (19 atoms): 216 to 293 s each on 16 vCPUs (AMD EPYC, Intel Xeon).", "def2-TZVPD single points in PySCF, in four functionals in SMD water, and in ωB97M-V also in C-PCM and a vacuum, 11 runs (3 to 19 atoms): 18 to 502 s each on 4 vCPUs (AMD EPYC, Intel Xeon).", "search by a learned potential (OrbMol-v2) plus a model of solvation, 2 runs (3 to 8 atoms): 10 to 142 s each on 4 vCPUs (AMD EPYC).", "relaxation of the lowest candidates by B3LYP-D4 in C-PCM water, in PySCF, 3 runs (3 to 11 atoms): 17 to 108 s each on 4 vCPUs (AMD EPYC).", "vibrations by B3LYP-D4 in C-PCM water, in PySCF, 3 runs (3 to 11 atoms): 7 to 101 s each on 4 vCPUs (AMD EPYC)."]}